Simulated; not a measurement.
{"formula": "V5WSi2", "space_group": "P-4m2", "property": "orbital make-up of the electronic states", "method": {"name": "r²SCAN, with Löwdin's projections of the states", "program": "our DFT code", "known_error": "In our tests on 61 crystals, our DFT code and VASP agreed within 0.05 eV on a centre and 1 point on a share nine times in ten, but another choice of orbitals often changes a share by 10 to 60% of itself, and typically moves a centre by 0.1 eV, or by 0.3 for an early metal's d and 0.7 for a metal's p."}, "notes": ["Our DFT code projects the states on free atoms' orbitals, made orthogonal by Löwdin's method, and our own script averages over energy, so counts and shares are approximate.", "A shell's centre is the mean energy of the middle 80% of its filled states, over all its element's atoms, and its marks are the means around their 10% and 90% points. Its count includes its share of the bonds, so a formally empty shell has one too.", "Energies are from the Fermi level, and states are counted down to −17 eV. A shell may have gaps between its marks, so its centre is a mean and needn't be a level. Weight in a distant band can pull a mark far out, and the centre too.", "Densities of states are of both spins, and are converged to about 5%, except beside narrow peaks and in dips. Those at the Fermi level are averaged over about 0.1 eV, so beside a steep edge they take in its tail.", "The rest of the states lies in shells that aren't named, such as most elements' outer s, or in no orbital, as between the atoms. Most metals' empty p shells aren't projected on, so their neighbours' counts and shares take in part of that weight.", "These states are calculated without spin–orbit coupling, which would split W 5d."], "structure": {"cell": {"a": 4.68, "c": 4.797}, "sites": [["V", "1a", 0, 0, 0], ["V", "4k", 0.2475, 0.5, 0.2528], ["W", "1d", 0, 0, 0.5], ["Si", "2g", 0, 0.5, 0.7572]], "relaxed_in": "r²SCAN", "starting_structure": "a guess, made by putting other elements into another crystal's structure, and relaxing or resizing it with learned potentials"}, "values": {"filled_shells": {"V 3d": {"electrons_per_atom": 4.0, "centre_eV": -1.56, "lower_mark_eV": -4.0, "upper_mark_eV": -0.2}, "W 5d": {"electrons_per_atom": 5.2, "centre_eV": -2.48, "lower_mark_eV": -5.1, "upper_mark_eV": -0.5}, "Si 3p": {"electrons_per_atom": 3.1, "centre_eV": -3.64, "lower_mark_eV": -5.4, "upper_mark_eV": -1.3}}, "states_at_the_fermi_level_per_eV_per_atom": 1.13, "mean_states_per_eV_per_atom_in_ranges_from_the_fermi_level": {"−1.5 to 0 eV": 1.1, "−0.3 to 0 eV": 1.51, "0 to 0.3 eV": 0.56, "0 to 1.5 eV": 0.53}, "shares_at_the_fermi_level_percent": {"V 3d": 82, "W 5d": 6, "Si 3p": 3, "the rest": 9}, "states_at_the_fermi_level_per_eV_per_atom_of_its_element": {"V 3d": 1.48, "W 5d": 0.55, "Si 3p": 0.15}}, "ground_state": {"method": "r²SCAN", "program": "our DFT code", "energy_above_hull_meV_per_atom": 2, "magnetic_order": "none"}, "notes_on_the_results": {"notes": ["Within 1.5 eV of the Fermi level the density of states, per eV and atom and averaged over about 0.1 eV, is highest (1.62) at −0.20 eV. It stays above half of that from −0.88 to +0.08 eV. Within 1.5 eV of the Fermi level it is lowest (0.28) at +0.30 eV."]}, "run_times": {"this_property": ["Our DFT code, r²SCAN single point with density of states (8 atoms, 8×8×8 k-mesh, 14×14×14 k-mesh for the density of states): 25 s on 16 vCPUs (AMD EPYC)."]}}